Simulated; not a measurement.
{"series": "Competing phases: perovskite CaTiO₃ with n times 1 Zr for Ti, with its cations in a quasi-random order, stress-free", "what_changes": "the share", "about": "These values are gathered from the members' own records, and the series may have further members that aren't given here. A pair of members is compared in the methods that have both. The methods disagree on it if two put it in opposite orders, each by more than any stated margin, and it's otherwise too close to tell if one is within that margin. Signs are counted likewise. A percentage is null where the mean size is within the margin. Agreement between methods doesn't show that they're right.", "quantities": [{"quantity": "its energy over the compounds into which it could split, in meV per formula unit", "methods_and_checks": ["DFT in VASP at 0 K, in small ordered cells, from structures that the learned potential PET-MAD proposed. Each functional has its own relaxations, but for HSE06, which is on the r²SCAN+rVV10 structures. For such cells it has no check against measurements. A doped cell is one arrangement in one shape of cell, either of which can decide the sign of a change."], "members": [{"member": "n = 1 in 8 formula units, Ca₈Ti₇ZrO₂₄", "r²SCAN+rVV10": 43.6, "PBEsol": 38.8, "LDA": 44.4, "HSE06": 37.5}, {"member": "n = 2 in 8 formula units, Ca₈Ti₆Zr₂O₂₄", "note": "As the cell repeats, its added Zr atoms form endless rows of sites under 4 Å apart.", "r²SCAN+rVV10": 68.5, "PBEsol": 61.1, "LDA": 68.3, "HSE06": 62.3}, {"member": "n = 3 in 8 formula units, Ca₈Ti₅Zr₃O₂₄", "note": "As the cell repeats, its added Zr atoms form endless sheets of sites under 4 Å apart.", "r²SCAN+rVV10": 78.4, "PBEsol": 69.7, "LDA": 78.1, "HSE06": 75.5}, {"member": "n = 4 in 8 formula units, Ca₈Ti₄Zr₄O₂₄", "note": "As the cell repeats, its added Zr atoms form an endless network of sites under 4 Å apart.", "r²SCAN+rVV10": 91.4, "PBEsol": 81.5, "LDA": 93.6, "HSE06": 84.9}, {"member": "n = 5 in 8 formula units, Ca₈Ti₃Zr₅O₂₄", "note": "As the cell repeats, its remaining Ti atoms form endless sheets of sites under 4 Å apart.", "r²SCAN+rVV10": 72.4, "PBEsol": 64.4, "LDA": 73.1, "HSE06": 68.2}, {"member": "n = 6 in 8 formula units, Ca₈Ti₂Zr₆O₂₄", "note": "As the cell repeats, its remaining Ti atoms form endless rows of sites under 4 Å apart.", "r²SCAN+rVV10": 60.2, "PBEsol": 53.4, "LDA": 60.9, "HSE06": 55.8}, {"member": "n = 7 in 8 formula units, Ca₈TiZr₇O₂₄", "r²SCAN+rVV10": 41.0, "PBEsol": 37.5, "LDA": 40.1, "HSE06": 40.0}], "agreement": {"margin": 1.5, "all methods": {"on_each_member's_sign": {"agree": 7, "disagree": 0}, "on_each_pair's_order": {"agree": 20, "disagree": 1}}, "PBEsol against r²SCAN+rVV10": {"on_each_member's_sign": {"agree": 7, "disagree": 0}, "on_each_pair's_order": {"agree": 20, "disagree": 0, "too_close_to_tell": 1}, "mean_difference": -7.01, "mean_absolute_difference_as_percent_of_the_mean_size": 10.8, "mean_absolute_difference_in_changes_between_members_as_percent_of_their_mean_size": 12.1}, "LDA against r²SCAN+rVV10": {"on_each_member's_sign": {"agree": 7, "disagree": 0}, "on_each_pair's_order": {"agree": 21, "disagree": 0}, "mean_difference": 0.429, "mean_absolute_difference_as_percent_of_the_mean_size": 1.3, "mean_absolute_difference_in_changes_between_members_as_percent_of_their_mean_size": 5.3}, "HSE06 against r²SCAN+rVV10": {"on_each_member's_sign": {"agree": 7, "disagree": 0}, "on_each_pair's_order": {"agree": 20, "disagree": 1}, "mean_difference": -4.47, "mean_absolute_difference_as_percent_of_the_mean_size": 6.9, "mean_absolute_difference_in_changes_between_members_as_percent_of_their_mean_size": 10.7}}}]}